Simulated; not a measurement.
{"series": "Re clusters on Cu(100)", "what_changes": "the number of atoms", "about": "These values are gathered from the members' own records, and the series may have further members that aren't given here. A pair of members is compared in the methods that have both. The methods disagree on it if two put it in opposite orders, each by more than any stated margin, and it's otherwise too close to tell if one is within that margin. Signs are counted likewise. A percentage is null where the mean size is within the margin. Agreement between methods doesn't show that they're right.", "quantities": [{"quantity": "binding of the last atom, against a lone adatom, in eV", "methods_and_checks": ["Slab DFT in our DFT code, on the lowest flat and heaped clusters that a search with learned potentials and DFT found. Each semilocal method relaxed those, and any hybrid's or VASP's values are single points. A positive binding is a gain. One that breaks or much stretches a bond of the slab counts as reacted, and is used only where no other was found, or where most clusters react. A cluster is heaped if an atom sits on top of others, or stands over 1.2 Å above one and clearly further from the slab, so an upright one counts. Any other is called flat, and can be tilted, puckered or even three-dimensional. Either may be a saddle. This method missed our own marks against measurements. In r²SCAN+rVV10, dimers' binding on metals had a median error of 47% (0.09 eV; always guessing the measured median gives 34%), too strong in 6 of 14, with the right sign in 10 of 11 changes over 0.1 eV. Lone atoms' binding, nearly all on metals, had a median error of 26% (0.53 eV; always guessing the measured median gives 15%), too strong in 21 of 26, with the right sign in 48 of 62 changes over 0.1 eV. Whether the flat cluster of six is the lower gave the observed wetting in 50 of 59 pairs, and wrongly said 'wets' in 9 and 'does not wet' in 0, while guessing that metals alone are wetted gets 50. No nitride, silica or passivated face was among these. The search can miss a form's lowest cluster, and the slab, its mesh or a sheet's cell can be too small. A search of twice the effort from another seed, on 25 random pairs whose surface mostly stays intact, ended over 0.1 eV lower for 8 of 129 structures and as much higher for 1 (by at most 1.2 eV, or 11% of that one's binding against free atoms). It found 6 forms that the first hadn't, and missed 3. With a denser mesh (and a metal one layer thicker) or a wider sheet, the binding per atom of 12 clusters of four against free atoms moved by at most 0.09 eV (2%). Heaped less flat moved by at most 0.11 eV (10% of its mean size), but for one case whose new search missed the lowest heap, by 2.0 eV."], "members": [{"member": "2 atoms", "r²SCAN+rVV10": 2.5, "RPBE": 2.7, "PBEsol": 3.16}, {"member": "3 atoms", "r²SCAN+rVV10": 2.1, "RPBE": 2.18, "PBEsol": 2.47}, {"member": "4 atoms", "r²SCAN+rVV10": 4.19, "RPBE": 4.24, "PBEsol": 4.75}, {"member": "5 atoms", "r²SCAN+rVV10": 2.13, "RPBE": 2.58, "PBEsol": 2.85}, {"member": "6 atoms", "r²SCAN+rVV10": 2.8, "RPBE": 2.48, "PBEsol": 3.04}], "agreement": {"margin": 0.05, "all methods": {"on_each_member's_sign": {"agree": 5, "disagree": 0}, "on_each_pair's_order": {"agree": 7, "disagree": 2, "too_close_to_tell": 1}}, "RPBE against r²SCAN+rVV10": {"on_each_member's_sign": {"agree": 5, "disagree": 0}, "on_each_pair's_order": {"agree": 7, "disagree": 2, "too_close_to_tell": 1}, "mean_difference": 0.092, "mean_absolute_difference_as_percent_of_the_mean_size": 8.0, "mean_absolute_difference_in_changes_between_members_as_percent_of_their_mean_size": 34.8}, "PBEsol against r²SCAN+rVV10": {"on_each_member's_sign": {"agree": 5, "disagree": 0}, "on_each_pair's_order": {"agree": 8, "disagree": 1, "too_close_to_tell": 1}, "mean_difference": 0.51, "mean_absolute_difference_as_percent_of_the_mean_size": 18.6, "mean_absolute_difference_in_changes_between_members_as_percent_of_their_mean_size": 25.8}}}, {"quantity": "energy per atom over the bulk metal, in eV", "methods_and_checks": ["Slab DFT in our DFT code, on the lowest flat and heaped clusters that a search with learned potentials and DFT found. Each semilocal method relaxed those, and any hybrid's or VASP's values are single points. A positive binding is a gain. One that breaks or much stretches a bond of the slab counts as reacted, and is used only where no other was found, or where most clusters react. A cluster is heaped if an atom sits on top of others, or stands over 1.2 Å above one and clearly further from the slab, so an upright one counts. Any other is called flat, and can be tilted, puckered or even three-dimensional. Either may be a saddle. This method missed our own marks against measurements. In r²SCAN+rVV10, dimers' binding on metals had a median error of 47% (0.09 eV; always guessing the measured median gives 34%), too strong in 6 of 14, with the right sign in 10 of 11 changes over 0.1 eV. Lone atoms' binding, nearly all on metals, had a median error of 26% (0.53 eV; always guessing the measured median gives 15%), too strong in 21 of 26, with the right sign in 48 of 62 changes over 0.1 eV. Whether the flat cluster of six is the lower gave the observed wetting in 50 of 59 pairs, and wrongly said 'wets' in 9 and 'does not wet' in 0, while guessing that metals alone are wetted gets 50. No nitride, silica or passivated face was among these. The search can miss a form's lowest cluster, and the slab, its mesh or a sheet's cell can be too small. A search of twice the effort from another seed, on 25 random pairs whose surface mostly stays intact, ended over 0.1 eV lower for 8 of 129 structures and as much higher for 1 (by at most 1.2 eV, or 11% of that one's binding against free atoms). It found 6 forms that the first hadn't, and missed 3. With a denser mesh (and a metal one layer thicker) or a wider sheet, the binding per atom of 12 clusters of four against free atoms moved by at most 0.09 eV (2%). Heaped less flat moved by at most 0.11 eV (10% of its mean size), but for one case whose new search missed the lowest heap, by 2.0 eV."], "members": [{"member": "2 atoms", "r²SCAN+rVV10": 3.15, "RPBE": 3.01, "PBEsol": 3.25}, {"member": "3 atoms", "r²SCAN+rVV10": 2.86, "RPBE": 2.73, "PBEsol": 2.95}, {"member": "4 atoms", "r²SCAN+rVV10": 2.2, "RPBE": 2.08, "PBEsol": 2.24}, {"member": "5 atoms", "r²SCAN+rVV10": 2.21, "RPBE": 2.02, "PBEsol": 2.19}, {"member": "6 atoms", "r²SCAN+rVV10": 2.11, "RPBE": 2.0, "PBEsol": 2.12}], "agreement": {"margin": 0.04, "all methods": {"on_each_member's_sign": {"agree": 5, "disagree": 0}, "on_each_pair's_order": {"agree": 8, "disagree": 0, "too_close_to_tell": 2}}, "RPBE against r²SCAN+rVV10": {"on_each_member's_sign": {"agree": 5, "disagree": 0}, "on_each_pair's_order": {"agree": 8, "disagree": 0, "too_close_to_tell": 2}, "mean_difference": -0.138, "mean_absolute_difference_as_percent_of_the_mean_size": 5.5, "mean_absolute_difference_in_changes_between_members_as_percent_of_their_mean_size": 6.6}, "PBEsol against r²SCAN+rVV10": {"on_each_member's_sign": {"agree": 5, "disagree": 0}, "on_each_pair's_order": {"agree": 9, "disagree": 0, "too_close_to_tell": 1}, "mean_difference": 0.044, "mean_absolute_difference_as_percent_of_the_mean_size": 2.1, "mean_absolute_difference_in_changes_between_members_as_percent_of_their_mean_size": 11.7}}}, {"quantity": "heaped less flat, for the whole cluster (positive if flat is lower), in eV", "methods_and_checks": ["Slab DFT in our DFT code, on the lowest flat and heaped clusters that a search with learned potentials and DFT found. Each semilocal method relaxed those, and any hybrid's or VASP's values are single points. A positive binding is a gain. One that breaks or much stretches a bond of the slab counts as reacted, and is used only where no other was found, or where most clusters react. A cluster is heaped if an atom sits on top of others, or stands over 1.2 Å above one and clearly further from the slab, so an upright one counts. Any other is called flat, and can be tilted, puckered or even three-dimensional. Either may be a saddle. This method missed our own marks against measurements. In r²SCAN+rVV10, dimers' binding on metals had a median error of 47% (0.09 eV; always guessing the measured median gives 34%), too strong in 6 of 14, with the right sign in 10 of 11 changes over 0.1 eV. Lone atoms' binding, nearly all on metals, had a median error of 26% (0.53 eV; always guessing the measured median gives 15%), too strong in 21 of 26, with the right sign in 48 of 62 changes over 0.1 eV. Whether the flat cluster of six is the lower gave the observed wetting in 50 of 59 pairs, and wrongly said 'wets' in 9 and 'does not wet' in 0, while guessing that metals alone are wetted gets 50. No nitride, silica or passivated face was among these. The search can miss a form's lowest cluster, and the slab, its mesh or a sheet's cell can be too small. A search of twice the effort from another seed, on 25 random pairs whose surface mostly stays intact, ended over 0.1 eV lower for 8 of 129 structures and as much higher for 1 (by at most 1.2 eV, or 11% of that one's binding against free atoms). It found 6 forms that the first hadn't, and missed 3. With a denser mesh (and a metal one layer thicker) or a wider sheet, the binding per atom of 12 clusters of four against free atoms moved by at most 0.09 eV (2%). Heaped less flat moved by at most 0.11 eV (10% of its mean size), but for one case whose new search missed the lowest heap, by 2.0 eV."], "members": [{"member": "3 atoms", "r²SCAN+rVV10": 1.12, "RPBE": 0.61, "PBEsol": 0.98}, {"member": "4 atoms", "r²SCAN+rVV10": 2.19, "RPBE": 1.66, "PBEsol": 1.99}, {"member": "5 atoms", "r²SCAN+rVV10": -0.71, "RPBE": -1.15, "PBEsol": -1.05}, {"member": "6 atoms", "r²SCAN+rVV10": 0.71, "RPBE": 0.06, "PBEsol": 0.65}], "agreement": {"margin": 0.05, "all methods": {"on_each_member's_sign": {"agree": 4, "disagree": 0}, "on_each_pair's_order": {"agree": 6, "disagree": 0}}, "RPBE against r²SCAN+rVV10": {"on_each_member's_sign": {"agree": 4, "disagree": 0}, "on_each_pair's_order": {"agree": 6, "disagree": 0}, "mean_difference": -0.532, "mean_absolute_difference_as_percent_of_the_mean_size": 45.0, "mean_absolute_difference_in_changes_between_members_as_percent_of_their_mean_size": 7.1}, "PBEsol against r²SCAN+rVV10": {"on_each_member's_sign": {"agree": 4, "disagree": 0}, "on_each_pair's_order": {"agree": 6, "disagree": 0}, "mean_difference": -0.185, "mean_absolute_difference_as_percent_of_the_mean_size": 15.6, "mean_absolute_difference_in_changes_between_members_as_percent_of_their_mean_size": 9.9}}}]}